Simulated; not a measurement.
{"formula": "LaEuAl3O7", "space_group": "P2_1", "property": "magnetic ground state among collinear orders", "method": {"name": "r²SCAN", "program": "dft", "known_error": "On compounds whose moments are Eu's in our tests, it told rightly whether a magnet has a net moment or is an antiferromagnet in 40 of 65, gave a net moment to 25 of the 51 antiferromagnets, and gave moments to all 6 that have no magnetic order. Its competing phases and elements may have used any of our builds. Put on one zero, their energies agreed within 0.13 meV per atom in nine of ten, but about one magnetic run in fifty ended in another state."}, "notes": ["The moments are spins alone, and a site's is that within a sphere whose radius is about 0.4 of its atom's shortest bond.", "r²SCAN can make the volume of a compound of divalent Eu 5% too small.", "r²SCAN puts europium's filled 4f states too high, so the real gap may be much wider than r²SCAN's."], "caution": "Some of these results are doubtful; see the notes after them.", "values": {"magnetic_order": "ferromagnetic", "kind_of_order_is_decided_in_this_method": false, "net_moment_μB_per_formula_unit": 7.0, "magnetisation_T": 0.5, "site_moments_μB": {"Eu": 6.74}, "list_of_orders": [{"order": "parallel spins", "energy_meV_per_magnetic_atom": 0}, {"order": "spins opposed in none of the Eu–Eu pairs at 4.16 Å, none at 5.23 Å and all at 7.66 Å", "energy_meV_per_magnetic_atom": 0.1}, {"order": "spins opposed in none of the Eu–Eu pairs at 4.16 Å, all at 5.23 Å and none at 7.66 Å", "energy_meV_per_magnetic_atom": 0.3}, {"order": "spins opposed in none of the Eu–Eu pairs at 4.16 Å, all at 5.23 Å and all at 7.66 Å", "energy_meV_per_magnetic_atom": 0.4}, {"order": "spins opposed in all of the Eu–Eu pairs at 4.16 Å, all at 5.23 Å and all at 7.66 Å", "energy_meV_per_magnetic_atom": 1.6}]}, "structure": {"cell": {"a": 5.229, "b": 7.883, "c": 7.884, "beta": 90.11}, "sites": [["La", "2a", 0.0072, 0, 0.0932], ["Eu", "2a", 0.0113, 0.3239, 0.4167], ["Al", "2a", 0.4611, 0.8037, 0.8941], ["Al", "2a", 0.4644, 0.5174, 0.6082], ["Al", "2a", 0.4995, 0.1606, 0.7538], ["O", "2a", 0.2045, 0.0176, 0.3774], ["O", "2a", 0.2071, 0.3002, 0.0976], ["O", "2a", 0.3005, 0.7417, 0.0834], ["O", "2a", 0.3103, 0.3284, 0.676], ["O", "2a", 0.3138, 0.9999, 0.8495], ["O", "2a", 0.3258, 0.5682, 0.4115], ["O", "2a", 0.3271, 0.6638, 0.7483]], "relaxed_in": "r²SCAN", "starting_structure": "a guess, made by putting other elements into another crystal's structure, and relaxing or resizing it with learned potentials"}, "ground_state": {"method": "r²SCAN", "program": "dft", "energy_above_hull_meV_per_atom": 0}, "notes_on_the_results": {"notes": ["By their coarse meshes of k-points, the list's energies can be several meV off.", "The magnetic order is undecided, since the lowest states are too close to rank with confidence. One of them has opposed spins and no net moment, and the values are for another.", "This is the lowest state found from ten collinear starts. The list's distances and energies, per Eu, are from rougher runs with fewer k-points, on the structure relaxed from parallel spins. With the full k-points, and relaxed only where that promised a gain, the best other state lies 0.1 meV per Eu higher. The gap depends on the order: in r²SCAN and on the same k-points, another state, with opposed spins and no net moment, has a gap that is 0.07 eV wider. The list leaves out further states, from +0.9 up."]}}